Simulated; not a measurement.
{"material": "F-43m AlP(110) on P4mm PbTiO₃(100)", "family": "junctions of semiconductors and insulators", "design": {"substrate": "PbTiO3", "film": "AlP", "fit": 1}, "method": "One abrupt interface between two stoichiometric slabs in vacuum, at 0 K, with the film strained to the substrate. Indices are on the axes of each space group's standard setting. Each crystal was relaxed beforehand in r²SCAN+rVV10 in VASP. The learned potential PET-MAD ranked its faces and endings, and with D3 chose the arrangement, and but for magnetic metals and some other magnets set the film's thinning and inner displacements and each slab's far face, which DFT holds as they are. r²SCAN+rVV10 in our DFT code (PAW, 480 eV, dipole correction) relaxed up to 6 Å on each side of the interface, and the same atoms of each slab alone, for up to three pairs of endings. The values are those of the pair with the highest work of separation less the cost of its two cuts, which is the potential's less what the bare slabs gain in DFT. Band edges are those of the unstrained bulk crystals in HSE06, plus any spin–orbit shift from r²SCAN in VASP, lined up by the atoms' potentials in each slab's middle, and followed to the interface along any field there.", "check_against_measurements": {"summary": "The valence offsets were compared with published measurements on 103 pairs, whatever face was measured, and the conduction offsets on 40, many of them derived from measured gaps. They were 0.91 and 0.93 eV off (root mean square). Half of the valence offsets were within 0.38 eV, but 19 missed by over 1 eV, and the worst by 3.9 eV. Sorted afterwards, those with a face that is said to be made neutral by a partly filled plane, or with a warning of a field, did no better than predicting no change, and those with a gap of over 6 eV were about 1.2 eV off. The work and the dipole are unchecked. About a fifth of the library was added after this comparison: most of its magnets, ordered alloys and semimetals, every crystal of over 24 atoms, and those with Pr, Nd or a noble gas.", "properties": {"valence offset": {"bar": "missed, with a mean error in a change of 0.92 eV, against a bar of 0.35 and 1.76 for predicting no change", "least_change_taken_as_resolved": "0.95 eV"}, "conduction offset": {"bar": "missed, with a mean error in a change of 0.70 eV, against a bar of 0.35 and 1.42 for predicting no change", "least_change_taken_as_resolved": "0.95 eV"}}}, "known_limit": "Our DFT code often warns that a k-mesh, which is shifted off Γ, lacks the crystal's symmetry. For 107 bulk crystals with that warning, the HSE06 gaps were within 0.1 eV of VASP's. Its effect on the slabs is untested.", "warnings": ["Nothing tests how far the two crystals would react in time, or whether this interface could be grown. Other faces, endings or oxygen contents can give very different values."], "substrate": {"formula": "PbTiO3", "space_group": "P4mm", "lattice_lengths_A": [3.895, 3.895, 4.133], "face": "(100)", "cells_in_the_ending": 1, "outer_planes_before_relaxing": "TiO₂, PbO at 1.9 Å", "on_the_relaxed_bare_face": "each element's outermost atom lies at a depth of 0.0 Å for O, 0.2 Å for Ti and 1.7 Å for Pb", "hse06_gap_eV": 2.86, "r2scan_rvv10_gap_without_spin_orbit_coupling_eV": 2.0, "spin_orbit_coupling_included": true, "bare_ionisation_energy_eV": 6.21, "bare_electron_affinity_eV": 3.35}, "film": {"formula": "AlP", "space_group": "F-43m", "lattice_lengths_A": [5.464, 5.464, 5.464], "face": "(110)", "cells_in_the_ending": 1, "outer_planes_before_relaxing": "AlP, AlP at 1.9 Å", "on_the_relaxed_bare_face": "each element's outermost atom lies at a depth of 0.0 Å for P and 0.6 Å for Al", "note": "The lattice lengths are the unstrained crystal's, and the bare levels the strained film's.", "hse06_gap_eV": 2.27, "r2scan_rvv10_gap_without_spin_orbit_coupling_eV": 1.86, "spin_orbit_coupling_included": false, "bare_ionisation_energy_eV": 6.34, "bare_electron_affinity_eV": 4.07}, "fit": "3 cells of AlP(110) on 4 of PbTiO₃(100), with [1-10] along [010], in 64.4 Å² and 160 atoms; the film is strained by +0.9% and +0.8% in the plane and −0.4% along its normal", "values": {"valence_offset_eV": 1.25, "conduction_offset_eV": 0.66, "work_of_separation_J_per_m2": 1.25, "shortest_distance_across_A": 1.8, "interface_dipole_eV": 1.38, "alignment": "staggered (type II), with the lower conduction edge in PbTiO₃ and the higher valence edge in AlP"}, "standard_errors": {}, "definitions": {"valence_offset_eV": "The film's valence edge less the substrate's.", "conduction_offset_eV": "The film's conduction edge less the substrate's.", "work_of_separation_J_per_m2": "The energy to part the interface into two relaxed slabs, with the film still strained.", "shortest_distance_across_A": "The shortest distance between an atom of the substrate and one of the film.", "interface_dipole_eV": "How far joining raises the film's levels against the substrate's, from where a common vacuum level puts them."}, "search": ["the learned potential PET-MAD, with D3's dispersion, relaxed 32 placings of 2 pairs of endings, and has a work of separation of 1.19 J/m² for this one", "PbTiO₃ ends, before relaxing and in one cell of its face, in TiO₂, PbO at 1.9 Å", "AlP ends, before relaxing and in one cell of its face, in AlP, AlP at 1.9 Å"], "other_endings": ["in the same DFT with PbTiO₃ ending in PbO, TiO₂ at 1.9 Å, which ranks 0.41 J/m² behind: valence offset +1.27 eV, conduction offset +0.68 eV, dipole +2.48 eV and work of separation 0.86 J/m², with a bare ionisation energy of 5.13 eV for PbTiO₃ and Al–O nearest across (its joined cell's furthest atom, of Pb, moved 1.07 Å; less sure, for the start of a reaction or of mixing)"], "bonding": "shortest distance across 1.80 Å (Al–O, the film's atom first); contacts within 1.17 times their covalent radii and 0.7 Å of both atoms' shortest: Al–O 4.7 per nm² at 1.80–1.91 Å, P–Ti 4.7 per nm² at 2.45–2.62 Å", "structure": {"cell_A": [[3.895, 0.0, 0.0], [0.0, 16.532, 0.0], [0.0, 0.0, 50.4]], "symbols": "Pb O Ti O O Pb O Ti O O Pb O Ti O O Pb O Ti O O Pb O Ti O O Pb O Ti O O Pb O Ti O O Pb O Ti O O Pb O Ti O O Pb O Ti O O Pb O Ti O O Pb O Ti O O Pb O Ti O O Pb O Ti O O Pb O Ti O O Pb O Ti O O Pb O Ti O O Pb O Ti O O Pb O Ti O O Pb O Ti O O Al P Al P Al P Al P Al P Al P Al P Al P Al P Al P Al P Al P Al P Al P Al P Al P Al P Al P Al P Al P Al P Al P Al P Al P Al P Al P Al P Al P Al P Al P", "substrate_atoms": 100, "positions_from_the_learned_potential_A": [[0.01, 16.36, 6.67], [1.95, 2.58, 6.66], [1.95, 2.21, 8.51], [1.94, 0.44, 8.52], [3.89, 2.58, 8.54], [0.01, 16.52, 10.54], [1.94, 2.56, 10.51], [1.95, 2.23, 12.45], [1.95, 0.44, 12.45], [0.0, 2.54, 12.45], [0.0, 0.02, 14.4], [1.95, 2.54, 14.4], [1.95, 2.23, 16.34], [1.95, 0.44, 16.34], [0.0, 2.54, 16.34], [0.0, 0.02, 18.29], [1.95, 2.54, 18.29], [1.9, 2.23, 20.26], [1.91, 0.43, 20.28], [3.86, 2.53, 20.28], [3.85, 0.01, 22.42], [1.85, 2.61, 22.22], [1.87, 2.02, 24.15], [1.85, 0.28, 24.18], [3.74, 2.37, 24.0], [0.01, 3.96, 6.67], [1.95, 6.71, 6.66], [1.95, 6.35, 8.51], [1.94, 4.57, 8.52], [3.89, 6.71, 8.54], [0.01, 4.12, 10.54], [1.94, 6.69, 10.51], [1.95, 6.36, 12.45], [1.95, 4.58, 12.45], [0.0, 6.68, 12.45], [0.0, 4.15, 14.4], [1.95, 6.68, 14.4], [1.95, 6.36, 16.34], [1.95, 4.58, 16.34], [0.0, 6.68, 16.34], [0.0, 4.15, 18.29], [1.95, 6.68, 18.29], [1.98, 6.29, 20.26], [1.97, 4.52, 20.23], [0.06, 6.63, 20.18], [3.78, 4.09, 22.29], [2.11, 6.58, 22.16], [2.09, 6.78, 24.2], [2.53, 5.16, 24.88], [0.26, 6.93, 24.05], [0.01, 8.09, 6.67], [1.95, 10.85, 6.66], [1.95, 10.48, 8.51], [1.94, 8.7, 8.52], [3.89, 10.84, 8.54], [0.01, 8.25, 10.54], [1.94, 10.82, 10.51], [1.95, 10.5, 12.45], [1.95, 8.71, 12.45], [0.0, 10.81, 12.45], [0.0, 8.28, 14.4], [1.95, 10.81, 14.4], [1.95, 10.5, 16.34], [1.95, 8.71, 16.34], [0.0, 10.81, 16.34], [0.0, 8.28, 18.29], [1.95, 10.81, 18.29], [1.97, 10.48, 20.17], [1.99, 8.74, 20.19], [0.0, 10.87, 20.22], [0.12, 8.25, 22.1], [1.9, 10.87, 22.13], [1.97, 10.56, 23.93], [2.14, 8.84, 23.66], [0.09, 10.55, 24.66], [0.01, 12.23, 6.67], [1.95, 14.98, 6.66], [1.95, 14.61, 8.51], [1.94, 12.84, 8.52], [3.89, 14.98, 8.54], [0.01, 12.38, 10.54], [1.94, 14.96, 10.51], [1.95, 14.63, 12.45], [1.95, 12.84, 12.45], [0.0, 14.94, 12.45], [0.0, 12.41, 14.4], [1.95, 14.94, 14.4], [1.95, 14.63, 16.34], [1.95, 12.84, 16.34], [0.0, 14.94, 16.34], [0.0, 12.41, 18.29], [1.95, 14.94, 18.29], [1.95, 14.74, 20.25], [1.92, 12.92, 20.26], [3.87, 14.93, 20.28], [0.06, 12.62, 21.91], [1.88, 14.88, 22.26], [1.91, 14.38, 24.2], [2.0, 12.67, 23.92], [3.81, 14.93, 24.49], [1.75, 1.07, 43.13], [3.7, 16.51, 43.74], [3.7, 15.25, 41.73], [1.75, 2.87, 41.64], [1.75, 1.46, 39.72], [3.7, 0.09, 39.76], [3.69, 15.26, 37.82], [1.75, 2.87, 37.82], [1.75, 1.48, 35.89], [3.69, 0.11, 35.9], [3.69, 15.26, 33.97], [1.75, 2.87, 33.97], [1.75, 1.48, 32.05], [3.69, 0.11, 32.05], [3.68, 15.28, 30.07], [1.74, 2.89, 30.15], [1.66, 1.53, 28.22], [3.63, 0.19, 28.15], [3.78, 15.18, 26.36], [1.43, 2.95, 26.41], [1.75, 6.58, 43.13], [3.7, 5.49, 43.74], [3.7, 4.23, 41.73], [1.75, 8.38, 41.64], [1.75, 6.97, 39.72], [3.7, 5.6, 39.76], [3.69, 4.24, 37.82], [1.75, 8.38, 37.82], [1.75, 6.99, 35.89], [3.69, 5.62, 35.9], [3.69, 4.24, 33.97], [1.75, 8.38, 33.97], [1.75, 6.99, 32.05], [3.69, 5.62, 32.05], [3.7, 4.25, 30.1], [1.75, 8.4, 30.17], [1.77, 7.01, 28.27], [3.69, 5.67, 28.2], [3.3, 4.3, 26.27], [1.98, 8.29, 26.34], [1.75, 12.09, 43.13], [3.7, 11.0, 43.74], [3.7, 9.74, 41.73], [1.75, 13.89, 41.64], [1.75, 12.48, 39.72], [3.7, 11.11, 39.76], [3.69, 9.75, 37.82], [1.75, 13.89, 37.82], [1.75, 12.5, 35.89], [3.69, 11.13, 35.9], [3.69, 9.75, 33.97], [1.75, 13.89, 33.97], [1.75, 12.5, 32.05], [3.69, 11.13, 32.05], [3.71, 9.74, 30.12], [1.74, 13.89, 30.15], [1.82, 12.41, 28.3], [3.78, 11.08, 28.16], [0.04, 9.61, 26.26], [1.82, 13.99, 26.61]], "relaxed_positions_A": [[0.01, 16.36, 6.67], [1.95, 2.58, 6.66], [1.95, 2.21, 8.51], [1.94, 0.44, 8.52], [3.89, 2.58, 8.54], [0.01, 16.52, 10.54], [1.94, 2.56, 10.51], [1.95, 2.23, 12.45], [1.95, 0.44, 12.45], [0.0, 2.54, 12.45], [0.0, 0.02, 14.4], [1.95, 2.54, 14.4], [1.95, 2.23, 16.34], [1.95, 0.44, 16.34], [0.0, 2.54, 16.34], [0.0, 0.02, 18.29], [1.95, 2.54, 18.29], [1.91, 2.23, 20.27], [1.91, 0.43, 20.29], [3.86, 2.52, 20.28], [3.85, 0.01, 22.42], [1.85, 2.6, 22.23], [1.86, 1.98, 24.17], [1.85, 0.24, 24.2], [3.75, 2.31, 24.0], [0.01, 3.96, 6.67], [1.95, 6.71, 6.66], [1.95, 6.35, 8.51], [1.94, 4.57, 8.52], [3.89, 6.71, 8.54], [0.01, 4.12, 10.54], [1.94, 6.69, 10.51], [1.95, 6.36, 12.45], [1.95, 4.58, 12.45], [0.0, 6.68, 12.45], [0.0, 4.15, 14.4], [1.95, 6.68, 14.4], [1.95, 6.36, 16.34], [1.95, 4.58, 16.34], [0.0, 6.68, 16.34], [0.0, 4.15, 18.29], [1.95, 6.68, 18.29], [1.98, 6.28, 20.26], [1.96, 4.51, 20.23], [0.05, 6.62, 20.17], [3.78, 4.09, 22.31], [2.1, 6.58, 22.15], [2.09, 6.78, 24.2], [2.52, 5.17, 24.9], [0.25, 6.93, 24.04], [0.01, 8.09, 6.67], [1.95, 10.85, 6.66], [1.95, 10.48, 8.51], [1.94, 8.7, 8.52], [3.89, 10.84, 8.54], [0.01, 8.25, 10.54], [1.94, 10.82, 10.51], [1.95, 10.5, 12.45], [1.95, 8.71, 12.45], [0.0, 10.81, 12.45], [0.0, 8.28, 14.4], [1.95, 10.81, 14.4], [1.95, 10.5, 16.34], [1.95, 8.71, 16.34], [0.0, 10.81, 16.34], [0.0, 8.28, 18.29], [1.95, 10.81, 18.29], [1.97, 10.49, 20.18], [1.99, 8.74, 20.18], [0.0, 10.87, 20.23], [0.11, 8.25, 22.1], [1.91, 10.87, 22.14], [1.98, 10.56, 23.94], [2.13, 8.84, 23.65], [0.09, 10.55, 24.65], [0.01, 12.23, 6.67], [1.95, 14.98, 6.66], [1.95, 14.61, 8.51], [1.94, 12.84, 8.52], [3.89, 14.98, 8.54], [0.01, 12.38, 10.54], [1.94, 14.96, 10.51], [1.95, 14.63, 12.45], [1.95, 12.84, 12.45], [0.0, 14.94, 12.45], [0.0, 12.41, 14.4], [1.95, 14.94, 14.4], [1.95, 14.63, 16.34], [1.95, 12.84, 16.34], [0.0, 14.94, 16.34], [0.0, 12.41, 18.29], [1.95, 14.94, 18.29], [1.95, 14.73, 20.25], [1.93, 12.91, 20.24], [3.87, 14.92, 20.27], [0.05, 12.62, 21.94], [1.87, 14.85, 22.25], [1.93, 14.37, 24.21], [2.02, 12.65, 23.92], [3.81, 14.91, 24.48], [1.75, 1.08, 43.18], [3.7, 16.52, 43.78], [3.7, 15.26, 41.78], [1.76, 2.88, 41.69], [1.75, 1.47, 39.76], [3.7, 0.1, 39.8], [3.7, 15.27, 37.86], [1.75, 2.88, 37.86], [1.75, 1.49, 35.94], [3.7, 0.12, 35.94], [3.7, 15.27, 34.01], [1.75, 2.88, 34.01], [1.75, 1.49, 32.09], [3.7, 0.12, 32.09], [3.68, 15.29, 30.12], [1.74, 2.89, 30.18], [1.66, 1.53, 28.25], [3.63, 0.19, 28.17], [3.77, 15.2, 26.36], [1.42, 2.94, 26.42], [1.75, 6.59, 43.18], [3.7, 5.5, 43.78], [3.7, 4.24, 41.78], [1.76, 8.39, 41.69], [1.75, 6.98, 39.76], [3.7, 5.61, 39.8], [3.7, 4.25, 37.86], [1.75, 8.39, 37.86], [1.75, 7.0, 35.94], [3.7, 5.63, 35.94], [3.7, 4.25, 34.01], [1.75, 8.39, 34.01], [1.75, 7.0, 32.09], [3.7, 5.63, 32.09], [3.69, 4.26, 30.15], [1.76, 8.41, 30.2], [1.77, 7.02, 28.3], [3.69, 5.66, 28.22], [3.29, 4.32, 26.29], [1.99, 8.3, 26.34], [1.75, 12.1, 43.18], [3.7, 11.01, 43.78], [3.7, 9.75, 41.78], [1.76, 13.9, 41.69], [1.75, 12.49, 39.76], [3.7, 11.12, 39.8], [3.7, 9.76, 37.86], [1.75, 13.9, 37.86], [1.75, 12.51, 35.94], [3.7, 11.14, 35.94], [3.7, 9.76, 34.01], [1.75, 13.9, 34.01], [1.75, 12.51, 32.09], [3.7, 11.14, 32.09], [3.71, 9.75, 30.16], [1.75, 13.9, 30.18], [1.83, 12.42, 28.33], [3.79, 11.08, 28.18], [0.04, 9.63, 26.26], [1.81, 14.0, 26.62]], "largest_force_eV_per_A": 0.062}, "run_times": ["structure search with the learned potential PET-MAD and D3 (160 atoms): 382 s on 16 vCPUs (AMD EPYC).", "r²SCAN+rVV10 potentials and edges of a bulk crystal in our DFT code, 2 runs (2 to 5 atoms): 4 to 12 s each on 16 vCPUs (AMD EPYC).", "HSE06 band edges of a bulk crystal in our DFT code, 2 runs (2 to 5 atoms): 4 to 10 s each on 16 vCPUs (AMD EPYC).", "r²SCAN+rVV10 relaxation of a slab in our DFT code, 5 runs (60 to 160 atoms): 20 to 1,042 s each on 16 vCPUs (AMD EPYC, Intel Xeon).", "r²SCAN+rVV10 single point of a slab in our DFT code, 5 runs (60 to 160 atoms): 16 to 238 s each on 16 vCPUs (AMD EPYC, Intel Xeon)."]}